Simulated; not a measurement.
{"material": "P3₂21 SiO₂(01-11) on P6₃mc CdS(11-20)", "family": "junctions of semiconductors and insulators", "design": {"substrate": "CdS", "film": "SiO2", "fit": 1}, "method": "One abrupt interface between two stoichiometric slabs in vacuum, at 0 K, with the film strained to the substrate. Indices are on the axes of each space group's standard setting. Each crystal was relaxed beforehand in r²SCAN+rVV10 in VASP. The learned potential PET-MAD ranked its faces and endings, and with D3 chose the arrangement, and but for magnetic metals and some other magnets set the film's thinning and inner displacements and each slab's far face, which DFT holds as they are. r²SCAN+rVV10 in our DFT code (PAW, 480 eV, dipole correction) relaxed up to 6 Å on each side of the interface, and the same atoms of each slab alone, for up to three pairs of endings. The values are those of the pair with the highest work of separation less the cost of its two cuts, which is the potential's less what the bare slabs gain in DFT. That pair's bare film is then compared, by its shape, with a table, made once beforehand, of the substrates that this library's calculations relaxed for the same cut of its face. Here the most like of them lies clearly above the lowest in a cell that tiles this one, of those with no more paired anions. So the film is also started from that lowest slab, strained to fit, and relaxed and run in the same way as the search's. It ends 0.36 J/m² lower, so the work of separation, the film's bare levels and the dipole are that film's. The field that carries the film's band edges to the interface in the joined cell is still fitted with the search's own film. Band edges are those of the unstrained bulk crystals in HSE06, plus any spin–orbit shift, lined up by the atoms' potentials in each slab's middle, and followed to the interface along any field there. The spin–orbit shifts of CdS are from r²SCAN in VASP.", "check_against_measurements": {"summary": "The valence offsets were compared with published measurements on 103 pairs, whatever face was measured, and the conduction offsets on 40, many of them derived from measured gaps. They were 0.91 and 0.93 eV off (root mean square). Half of the valence offsets were within 0.38 eV, but 19 missed by over 1 eV, and the worst by 3.9 eV. Sorted afterwards, those with a face that is said to be made neutral by a partly filled plane, or with a warning of a field, did no better than predicting no change, and those with a gap of over 6 eV were about 1.2 eV off. The work and the dipole are unchecked. About a fifth of the library was added after this comparison: most of its magnets, ordered alloys and semimetals, every crystal of over 24 atoms, and those with Pr, Nd or a noble gas.", "properties": {"valence offset": {"bar": "missed, with a mean error in a change of 0.92 eV, against a bar of 0.35 and 1.76 for predicting no change", "least_change_taken_as_resolved": "0.95 eV"}, "conduction offset": {"bar": "missed, with a mean error in a change of 0.70 eV, against a bar of 0.35 and 1.42 for predicting no change", "least_change_taken_as_resolved": "0.95 eV"}}}, "warnings": ["Nothing tests how far the two crystals would react in time, or whether this interface could be grown. Other faces, endings or oxygen contents can give very different values."], "caution": "Some of these results are doubtful; see the notes after them.", "substrate": {"formula": "CdS", "space_group": "P6_3mc", "lattice_lengths_A": [4.149, 4.149, 6.761], "face": "(11-20)", "cells_in_the_ending": 1, "outer_planes_before_relaxing": "Cd₂S₂, Cd₂S₂ at 2.1 Å", "on_the_relaxed_bare_face": "each element's outermost atom lies at a depth of 0.0 Å for S and 0.6 Å for Cd", "hse06_gap_eV": 2.19, "r2scan_rvv10_gap_without_spin_orbit_coupling_eV": 1.59, "spin_orbit_coupling_included": true, "bare_ionisation_energy_eV": 6.68, "bare_electron_affinity_eV": 4.49}, "film": {"formula": "SiO2", "space_group": "P3_221", "lattice_lengths_A": [4.874, 4.874, 5.383], "face": "(01-11)", "cells_in_the_ending": 1, "outer_planes_before_relaxing": "O, SiO at 0.9 Å, SiO₂ at 1.3 Å, SiO at 1.7 Å", "on_the_relaxed_bare_face": "each element's outermost atom lies at a depth of 0.0 Å for O and 0.9 Å for Si", "note": "The lattice lengths are the unstrained crystal's, and the bare levels the strained film's.", "hse06_gap_eV": 7.86, "r2scan_rvv10_gap_without_spin_orbit_coupling_eV": 6.59, "spin_orbit_coupling_included": false, "bare_ionisation_energy_eV": 9.27, "bare_electron_affinity_eV": 1.4}, "fit": "3 cells of SiO₂(01-11) on 2 of CdS(11-20), with [1-101] along [1-101], in 97.2 Å² and 234 atoms; the film is strained by −1.2% and −1.7% in the plane and +0.5% along its normal", "values": {"valence_offset_eV": null, "conduction_offset_eV": null, "work_of_separation_J_per_m2": 0.41, "shortest_distance_across_A": 2.06, "interface_dipole_eV": null, "alignment": null}, "standard_errors": {}, "definitions": {"valence_offset_eV": "The film's valence edge less the substrate's.", "conduction_offset_eV": "The film's conduction edge less the substrate's.", "work_of_separation_J_per_m2": "The energy to part the interface into two relaxed slabs, with the film still strained.", "shortest_distance_across_A": "The shortest distance between an atom of the substrate and one of the film.", "interface_dipole_eV": "How far joining raises the film's levels against the substrate's, from where a common vacuum level puts them."}, "search": ["the learned potential PET-MAD, with D3's dispersion, relaxed 32 placings, and has a work of separation of 0.75 J/m² for this one, against its own bare slabs", "CdS ends, before relaxing and in one cell of its face, in Cd₂S₂, Cd₂S₂ at 2.1 Å", "SiO₂ ends, before relaxing and in one cell of its face, in O, SiO at 0.9 Å, SiO₂ at 1.3 Å, SiO at 1.7 Å", "SiO₂ is chiral, and the search may have laid it in either hand"], "other_endings": [], "bonding": "shortest distance across 2.06 Å (O–Cd, the film's atom first); contacts within 1.17 times their covalent radii and 0.7 Å of both atoms' shortest: O–Cd 4.1 per nm² at 2.06–2.28 Å, Si–S 3.1 per nm² at 2.10–2.14 Å", "structure": {"cell_A": [[6.761, 7.187, 0.0], [-6.761, 7.187, 0.0], [0.0, 0.0, 50.4]], "symbols": "Cd Cd S S Cd Cd S S Cd Cd S S Cd Cd S S Cd Cd S S Cd Cd S S Cd Cd S S Cd Cd S S Cd Cd S S Cd Cd S S Cd Cd S S Cd Cd S S Cd Cd S S Cd Cd S S Cd Cd S S Cd Cd S S Cd Cd S S Cd Cd S S O Si O O Si O O Si O O Si O O Si O O Si O O Si O O Si O O Si O O Si O O Si O O Si O O Si O O Si O O Si O O Si O O Si O O Si O O Si O O Si O O Si O O Si O O Si O O Si O O Si O O Si O O Si O O Si O O Si O O Si O O Si O O Si O O Si O O Si O O Si O O Si O O Si O O Si O O Si O O Si O O Si O O Si O O Si O O Si O O Si O O Si O O Si O O Si O O Si O O Si O O Si O O Si O O Si O O Si O", "substrate_atoms": 72, "positions_from_the_learned_potential_A": [[-0.33, 4.38, 7.16], [-3.71, 9.99, 7.16], [4.12, 4.92, 6.55], [0.74, 2.27, 6.54], [-0.01, 1.17, 8.67], [3.37, 6.02, 8.67], [-2.57, 8.43, 8.77], [0.81, 5.95, 8.77], [-0.02, 4.77, 10.86], [-3.4, 9.6, 10.86], [4.19, 4.81, 10.79], [0.81, 2.37, 10.79], [0.0, 1.2, 12.89], [3.38, 5.99, 12.89], [-2.54, 8.38, 12.89], [0.84, 5.99, 12.89], [0.0, 4.79, 14.96], [-3.38, 9.58, 14.96], [4.22, 4.79, 14.96], [0.84, 2.4, 14.96], [0.0, 1.2, 17.03], [3.38, 5.99, 17.03], [-2.54, 8.38, 17.03], [0.84, 5.99, 17.03], [-0.07, 4.63, 18.99], [-3.47, 9.55, 19.11], [4.23, 4.75, 19.11], [0.79, 2.28, 19.23], [0.3, 1.38, 21.71], [3.37, 6.35, 20.83], [-2.45, 8.25, 21.01], [0.89, 5.91, 20.91], [0.36, 6.46, 23.34], [-2.04, 9.53, 23.26], [2.87, 6.45, 23.58], [2.05, 2.5, 23.31], [-0.33, 11.57, 7.16], [3.05, 9.99, 7.16], [-2.64, 4.92, 6.55], [0.74, 9.46, 6.54], [-0.01, 8.35, 8.67], [-3.39, 6.02, 8.67], [4.19, 8.43, 8.77], [0.81, 13.13, 8.77], [-0.02, 11.95, 10.86], [3.36, 9.6, 10.86], [-2.57, 4.81, 10.79], [0.81, 9.56, 10.79], [0.0, 8.38, 12.89], [-3.38, 5.99, 12.89], [4.22, 8.38, 12.89], [0.84, 13.18, 12.89], [0.0, 11.98, 14.96], [3.38, 9.58, 14.96], [-2.54, 4.79, 14.96], [0.84, 9.58, 14.96], [0.0, 8.38, 17.03], [-3.38, 5.99, 17.03], [4.22, 8.38, 17.03], [0.84, 13.18, 17.03], [0.01, 12.1, 19.17], [3.52, 9.67, 19.1], [-2.59, 4.9, 19.2], [0.98, 9.78, 18.86], [0.02, 8.24, 20.53], [-3.58, 6.05, 21.29], [4.5, 8.55, 21.11], [0.64, 13.23, 21.35], [0.4, 11.69, 23.37], [3.32, 9.07, 23.32], [-3.75, 4.48, 23.54], [0.51, 9.2, 22.82], [5.17, 6.5, 43.86], [0.38, 6.55, 42.25], [3.27, 8.35, 43.03], [1.58, 5.62, 42.69], [4.58, 7.37, 42.75], [0.75, 8.07, 42.16], [-1.09, 10.92, 42.1], [2.12, 8.96, 42.16], [4.17, 6.63, 41.32], [2.47, 9.11, 40.59], [4.57, 6.68, 39.77], [0.75, 6.12, 39.76], [-0.88, 12.95, 39.46], [2.07, 5.22, 39.32], [4.93, 8.15, 39.23], [3.28, 6.19, 38.92], [-0.57, 11.47, 38.91], [1.8, 9.05, 38.07], [-0.29, 11.45, 37.33], [2.05, 9.08, 36.47], [4.94, 6.12, 36.32], [3.34, 8.17, 36.12], [-0.54, 12.37, 36.03], [2.34, 5.78, 35.93], [0.74, 8.52, 35.73], [3.63, 6.68, 35.58], [-0.78, 11.45, 34.73], [3.89, 6.66, 33.99], [-0.53, 11.48, 33.13], [2.37, 8.52, 32.98], [0.76, 5.78, 32.78], [3.65, 7.58, 32.69], [-0.23, 12.96, 32.59], [-1.84, 10.92, 32.39], [1.06, 9.08, 32.24], [3.41, 6.66, 31.39], [1.32, 9.06, 30.65], [3.68, 6.67, 29.78], [-0.21, 10.9, 29.62], [4.95, 5.75, 29.38], [1.08, 5.15, 29.32], [3.97, 8.16, 29.26], [2.36, 6.1, 29.04], [-1.51, 11.44, 28.86], [0.9, 9.03, 28.07], [-1.22, 11.32, 27.26], [1.16, 9.03, 26.49], [4.15, 6.01, 26.26], [2.43, 8.07, 26.14], [-1.4, 12.17, 25.89], [1.49, 5.66, 26.11], [-0.04, 13.08, 25.66], [2.77, 6.56, 25.67], [-1.5, 11.35, 24.52], [-1.59, 8.9, 43.86], [0.38, 1.76, 42.25], [3.27, 3.55, 43.03], [-5.18, 8.02, 42.69], [-2.18, 9.77, 42.75], [0.75, 3.27, 42.16], [-1.09, 6.13, 42.1], [2.12, 4.17, 42.16], [-2.59, 9.02, 41.32], [2.47, 4.32, 40.59], [-2.19, 9.08, 39.77], [0.75, 1.33, 39.76], [-0.88, 8.16, 39.46], [-4.69, 7.61, 39.32], [-1.84, 10.55, 39.23], [-3.48, 8.59, 38.92], [-0.57, 6.68, 38.91], [1.8, 4.26, 38.07], [-0.29, 6.66, 37.33], [2.05, 4.29, 36.47], [-1.82, 8.52, 36.32], [-3.42, 10.57, 36.12], [-0.54, 7.58, 36.03], [-4.42, 8.17, 35.93], [0.74, 3.73, 35.73], [-3.13, 9.08, 35.58], [-0.78, 6.66, 34.73], [-2.87, 9.06, 33.99], [-0.53, 6.68, 33.13], [2.37, 3.72, 32.98], [0.76, 0.99, 32.78], [-3.11, 9.98, 32.69], [-0.23, 8.17, 32.59], [-1.84, 6.13, 32.39], [1.06, 4.29, 32.24], [-3.35, 9.05, 31.39], [1.32, 4.27, 30.65], [-3.09, 9.07, 29.79], [-0.21, 6.11, 29.41], [-1.79, 8.18, 29.45], [-5.69, 7.59, 29.36], [-2.81, 10.56, 29.24], [-4.38, 8.48, 29.03], [-1.57, 6.71, 28.81], [0.89, 4.1, 28.12], [-1.59, 6.82, 27.2], [1.18, 4.13, 26.54], [-2.76, 8.47, 25.37], [2.49, 3.23, 26.2], [-1.45, 7.49, 25.74], [-5.36, 8.05, 25.88], [-0.2, 8.53, 25.79], [-4.28, 9.07, 25.29], [-1.31, 6.47, 24.54], [-1.59, 4.11, 43.86], [0.38, 11.34, 42.25], [-3.49, 5.95, 43.03], [1.58, 10.41, 42.69], [-2.18, 4.98, 42.75], [0.75, 12.86, 42.16], [-1.09, 1.34, 42.1], [-4.64, 6.57, 42.16], [-2.59, 4.23, 41.32], [-4.29, 6.71, 40.59], [-2.19, 4.29, 39.77], [0.75, 10.91, 39.76], [-0.88, 3.37, 39.46], [2.07, 10.01, 39.32], [-1.84, 5.76, 39.23], [-3.48, 3.8, 38.92], [-0.57, 1.89, 38.91], [-4.97, 6.66, 38.07], [-0.29, 1.87, 37.33], [-4.71, 6.68, 36.47], [-1.82, 3.72, 36.32], [-3.42, 5.78, 36.12], [-0.54, 2.79, 36.03], [2.34, 10.57, 35.93], [0.74, 13.31, 35.73], [-3.13, 4.29, 35.58], [-0.78, 1.87, 34.73], [-2.87, 4.27, 33.99], [-0.53, 1.89, 33.13], [-4.39, 6.12, 32.98], [0.76, 10.57, 32.78], [-3.11, 5.18, 32.69], [-0.23, 3.38, 32.59], [4.92, 8.52, 32.39], [-5.7, 6.68, 32.24], [-3.35, 4.26, 31.39], [-5.44, 6.66, 30.65], [-3.08, 4.29, 29.79], [-0.2, 1.35, 29.66], [-1.81, 3.38, 29.4], [1.09, 9.98, 29.36], [-2.81, 5.79, 29.27], [2.35, 10.93, 29.05], [-1.5, 1.88, 28.87], [-5.99, 6.66, 28.07], [-1.21, 1.8, 27.29], [-5.62, 6.59, 26.51], [-2.59, 3.73, 26.31], [-4.26, 5.74, 26.3], [-1.41, 2.65, 25.91], [1.57, 10.5, 25.92], [-0.07, 3.57, 25.71], [-3.92, 4.31, 25.67], [5.03, 8.99, 24.62]], "relaxed_positions_A": [[-0.33, 4.38, 7.16], [-3.71, 9.99, 7.16], [4.12, 4.92, 6.55], [0.74, 2.27, 6.54], [-0.01, 1.17, 8.67], [3.37, 6.02, 8.67], [-2.57, 8.43, 8.77], [0.81, 5.95, 8.77], [-0.02, 4.77, 10.86], [-3.4, 9.6, 10.86], [4.19, 4.81, 10.79], [0.81, 2.37, 10.79], [0.0, 1.2, 12.89], [3.38, 5.99, 12.89], [-2.54, 8.38, 12.89], [0.84, 5.99, 12.89], [0.0, 4.79, 14.96], [-3.38, 9.58, 14.96], [4.22, 4.79, 14.96], [0.84, 2.4, 14.96], [0.0, 1.2, 17.03], [3.38, 5.99, 17.03], [-2.54, 8.38, 17.03], [0.84, 5.99, 17.03], [-0.08, 4.64, 18.99], [-3.46, 9.56, 19.1], [4.24, 4.75, 19.12], [0.79, 2.28, 19.23], [0.28, 1.38, 21.69], [3.37, 6.32, 20.86], [-2.44, 8.25, 21.01], [0.88, 5.9, 20.92], [0.37, 6.44, 23.36], [-2.06, 9.54, 23.25], [2.89, 6.45, 23.58], [2.04, 2.48, 23.31], [-0.33, 11.57, 7.16], [3.05, 9.99, 7.16], [-2.64, 4.92, 6.55], [0.74, 9.46, 6.54], [-0.01, 8.35, 8.67], [-3.39, 6.02, 8.67], [4.19, 8.43, 8.77], [0.81, 13.13, 8.77], [-0.02, 11.95, 10.86], [3.36, 9.6, 10.86], [-2.57, 4.81, 10.79], [0.81, 9.56, 10.79], [0.0, 8.38, 12.89], [-3.38, 5.99, 12.89], [4.22, 8.38, 12.89], [0.84, 13.18, 12.89], [0.0, 11.98, 14.96], [3.38, 9.58, 14.96], [-2.54, 4.79, 14.96], [0.84, 9.58, 14.96], [0.0, 8.38, 17.03], [-3.38, 5.99, 17.03], [4.22, 8.38, 17.03], [0.84, 13.18, 17.03], [0.01, 12.11, 19.17], [3.51, 9.67, 19.09], [-2.59, 4.9, 19.2], [0.99, 9.78, 18.87], [0.04, 8.26, 20.56], [-3.57, 6.05, 21.3], [4.49, 8.55, 21.11], [0.65, 13.24, 21.35], [0.4, 11.69, 23.37], [3.3, 9.07, 23.32], [-3.76, 4.49, 23.55], [0.5, 9.19, 22.85], [5.17, 6.5, 43.85], [0.38, 6.55, 42.25], [3.27, 8.34, 43.03], [1.58, 5.62, 42.69], [4.58, 7.37, 42.75], [0.75, 8.06, 42.16], [-1.09, 10.92, 42.1], [2.12, 8.96, 42.16], [4.17, 6.63, 41.31], [2.47, 9.11, 40.59], [4.57, 6.68, 39.77], [0.75, 6.12, 39.75], [-0.88, 12.95, 39.46], [2.07, 5.22, 39.32], [4.92, 8.15, 39.22], [3.28, 6.19, 38.92], [-0.57, 11.47, 38.91], [1.79, 9.05, 38.07], [-0.29, 11.45, 37.33], [2.05, 9.08, 36.47], [4.94, 6.12, 36.32], [3.34, 8.17, 36.11], [-0.54, 12.37, 36.02], [2.34, 5.78, 35.93], [0.73, 8.52, 35.73], [3.63, 6.68, 35.58], [-0.78, 11.45, 34.73], [3.89, 6.66, 33.99], [-0.53, 11.47, 33.13], [2.37, 8.51, 32.98], [0.76, 5.78, 32.77], [3.65, 7.58, 32.69], [-0.24, 12.96, 32.59], [-1.84, 10.92, 32.39], [1.06, 9.08, 32.24], [3.41, 6.66, 31.39], [1.32, 9.05, 30.65], [3.67, 6.67, 29.78], [-0.21, 10.9, 29.63], [4.95, 5.76, 29.38], [1.08, 5.15, 29.32], [3.97, 8.16, 29.26], [2.36, 6.1, 29.04], [-1.51, 11.45, 28.86], [0.9, 9.03, 28.07], [-1.21, 11.32, 27.27], [1.16, 9.03, 26.49], [4.15, 6.01, 26.28], [2.43, 8.07, 26.14], [-1.4, 12.17, 25.9], [1.48, 5.67, 26.11], [-0.05, 13.08, 25.66], [2.77, 6.56, 25.67], [-1.5, 11.34, 24.53], [-1.59, 8.9, 43.85], [0.38, 1.76, 42.25], [3.27, 3.55, 43.03], [-5.18, 8.02, 42.69], [-2.18, 9.77, 42.75], [0.75, 3.27, 42.16], [-1.09, 6.13, 42.1], [2.12, 4.17, 42.16], [-2.59, 9.02, 41.31], [2.47, 4.32, 40.59], [-2.19, 9.08, 39.77], [0.75, 1.33, 39.75], [-0.88, 8.16, 39.46], [-4.69, 7.61, 39.32], [-1.84, 10.55, 39.22], [-3.48, 8.59, 38.92], [-0.57, 6.68, 38.91], [1.79, 4.26, 38.07], [-0.29, 6.66, 37.33], [2.05, 4.29, 36.47], [-1.82, 8.51, 36.32], [-3.42, 10.57, 36.11], [-0.54, 7.58, 36.02], [-4.42, 8.17, 35.93], [0.73, 3.73, 35.73], [-3.13, 9.08, 35.58], [-0.78, 6.66, 34.73], [-2.87, 9.05, 33.99], [-0.53, 6.68, 33.13], [2.37, 3.72, 32.98], [0.76, 0.98, 32.77], [-3.11, 9.97, 32.69], [-0.24, 8.17, 32.59], [-1.84, 6.13, 32.39], [1.06, 4.29, 32.24], [-3.35, 9.05, 31.39], [1.32, 4.26, 30.65], [-3.09, 9.07, 29.79], [-0.21, 6.11, 29.42], [-1.79, 8.18, 29.45], [-5.7, 7.59, 29.36], [-2.82, 10.56, 29.24], [-4.39, 8.48, 29.03], [-1.57, 6.72, 28.81], [0.89, 4.1, 28.11], [-1.58, 6.81, 27.2], [1.18, 4.13, 26.53], [-2.76, 8.47, 25.39], [2.49, 3.23, 26.2], [-1.46, 7.49, 25.74], [-5.37, 8.05, 25.89], [-0.2, 8.53, 25.79], [-4.28, 9.07, 25.3], [-1.32, 6.47, 24.55], [-1.59, 4.1, 43.85], [0.38, 11.34, 42.25], [-3.49, 5.95, 43.03], [1.58, 10.41, 42.69], [-2.18, 4.97, 42.75], [0.75, 12.86, 42.16], [-1.09, 1.34, 42.1], [-4.64, 6.57, 42.16], [-2.59, 4.23, 41.31], [-4.29, 6.71, 40.59], [-2.19, 4.28, 39.77], [0.75, 10.91, 39.75], [-0.88, 3.37, 39.46], [2.07, 10.01, 39.32], [-1.84, 5.75, 39.22], [-3.48, 3.8, 38.92], [-0.57, 1.89, 38.91], [-4.97, 6.66, 38.07], [-0.29, 1.87, 37.33], [-4.71, 6.68, 36.47], [-1.82, 3.72, 36.32], [-3.42, 5.78, 36.11], [-0.54, 2.79, 36.02], [2.34, 10.57, 35.93], [0.73, 13.31, 35.73], [-3.13, 4.29, 35.58], [-0.78, 1.87, 34.73], [-2.87, 4.26, 33.99], [-0.53, 1.89, 33.13], [-4.39, 6.12, 32.98], [0.76, 10.57, 32.77], [-3.11, 5.18, 32.69], [-0.24, 3.38, 32.59], [4.92, 8.52, 32.39], [-5.71, 6.68, 32.24], [-3.35, 4.26, 31.39], [-5.44, 6.66, 30.65], [-3.09, 4.29, 29.79], [-0.2, 1.35, 29.66], [-1.81, 3.38, 29.4], [1.09, 9.98, 29.35], [-2.82, 5.79, 29.28], [2.35, 10.94, 29.05], [-1.5, 1.89, 28.87], [-6.0, 6.65, 28.07], [-1.21, 1.8, 27.29], [-5.63, 6.59, 26.51], [-2.59, 3.73, 26.33], [-4.26, 5.74, 26.31], [-1.41, 2.65, 25.91], [1.56, 10.5, 25.92], [-0.07, 3.58, 25.71], [-3.92, 4.31, 25.67], [5.02, 9.0, 24.62]], "largest_force_eV_per_A": 0.026}, "notes_on_the_results": {"warnings": ["Alone, the slab of SiO₂ has states deep in its gap, as a face that isn't fully reconstructed does. Its bare levels, the dipole and the work may therefore be far from a real surface's, and so may the line-up where the crystals hardly bond.", "The joined cell has rearranged, moving an atom of S in CdS by 2.2 Å, and another search could end elsewhere.", "Alone, the slab of SiO₂ has rearranged, moving an atom of O by 1.9 Å. Its bare levels are that slab's, and the work is measured against it.", "The joined cell is the search's own, and wasn't started again from the lower bare film, so it may not be the lowest. A lower one would have a higher work, and could have another line-up and dipole.", "The comparison with measurements had each search's own bare slabs and joined cell, so it doesn't test a work that is found this way."], "why_null": "Values of valence_offset_eV, conduction_offset_eV, interface_dipole_eV and alignment that aren't known to be sound are left out."}, "run_times": ["structure search with the learned potential PET-MAD and D3 (234 atoms): 900 s on 16 vCPUs (AMD EPYC).", "r²SCAN+rVV10 potentials and edges of a bulk crystal in our DFT code, 2 runs (4 to 9 atoms): 5 to 8 s each on 16 vCPUs (AMD EPYC, Intel Xeon).", "HSE06 band edges of a bulk crystal in our DFT code, 2 runs (4 to 9 atoms): 16 to 23 s each on 16 vCPUs (AMD EPYC, Intel Xeon).", "r²SCAN+rVV10 relaxation of a slab in our DFT code, 3 runs (72 to 234 atoms): 27 to 283 s each on 16 vCPUs (AMD EPYC).", "r²SCAN+rVV10 single point of a slab in our DFT code, 3 runs (72 to 234 atoms): 21 to 147 s each on 16 vCPUs (AMD EPYC, Intel Xeon).", "r²SCAN+rVV10 relaxation of the film that starts from the table's slab in our DFT code (162 atoms): 84 s on 16 vCPUs (Intel Xeon).", "r²SCAN+rVV10 single point of the film that starts from the table's slab in our DFT code (162 atoms): 55 s on 16 vCPUs (Intel Xeon).", "HSE06 band edges of CdS, at listed points and over the zone, in our DFT code (4 atoms): 12 s on 16 vCPUs (AMD EPYC).", "HSE06 band edges of SiO₂, at listed points and over the zone, in our DFT code (9 atoms): 8 s on 16 vCPUs (AMD EPYC)."]}